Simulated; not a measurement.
{"material": "Fm-3m YH₂(111) on R-3m MgCN₂(01-12)", "family": "metals on semiconductors and insulators", "design": {"substrate": "MgCN2", "film": "YH2", "fit": 1}, "method": "One abrupt interface between two stoichiometric slabs in vacuum, at 0 K, with the film strained to the substrate. Each crystal was relaxed beforehand in r²SCAN+rVV10 in VASP. The learned potential PET-MAD ranked its faces and endings, and with D3 chose the arrangement, and but for a ferromagnet set the film's thinning and inner displacements and each slab's far face, which DFT holds as they are. r²SCAN+rVV10 in our DFT code (PAW, 480 eV, dipole correction) relaxed up to 6 Å on each side of the interface, and the same atoms of each slab alone, for up to three pairs of endings. The values are those of the pair with the highest work of separation less what its two cuts cost in the potential. Band edges are those of the unstrained bulk crystals in HSE06, plus any spin–orbit shift from r²SCAN in VASP, lined up by the atoms' potentials in each slab's middle, and followed to the interface along any field there.", "check_against_measurements": {"summary": "The barriers were compared with published measurements on 249 pairs, whatever face was measured and with a pair's two barriers related by its measured gap, and were 0.45 eV off for electrons and 0.53 for holes (root mean square), with the largest misses on wide gaps. Their differences between two substrates under one metal beat predicting none, though for electrons only narrowly without the gaps of over 5 eV, but those between two metals on one substrate didn't: they were 0.44 eV off against 0.38, though 70% of those measured at 0.2 eV or more had the right sign. The works were compared with those of 62 pairs, mostly from liquid drops on ceramics or glass and then raised by 28% (the median by which the solid metals' calculated surface energies exceed their liquids' measured surface tensions), and were 0.76 J/m² too high on average, most of all on nitrides, SiC and diamond, and their differences were worse than predicting none (1.04 against 0.54 J/m²). The dipole is unchecked. Where two metals' barriers were calculated to differ by 0.65 eV or more, the measured difference was typically a third of that, so a ranking of metals is the calculation's, and may not hold in real contacts. The 25 electron barriers that were calculated at 0.6 eV or less, with 1.5 eV or more for holes, were 0.5 eV too low on average. About a fifth of the library was added after this comparison: most of its magnets, ordered alloys and semimetals, every crystal of over 24 atoms, and those with Pr, Nd or a noble gas. Eleven electron barriers with those metals, seven of them Cr's, were then 0.77 eV off, or 0.43 without Cr on BN, which was 2.2 eV too low. Three more were stopped unfinished.", "properties": {"electron barrier": {"bar": "missed, with an error in a change of substrate of 0.63 eV, against a bar of 0.40 and 1.31 for predicting no change", "least_change_taken_as_resolved": "0.65 eV"}, "hole barrier": {"bar": "missed, with an error in a change of substrate of 0.80 eV, against a bar of 0.40 and 1.71 for predicting no change", "least_change_taken_as_resolved": "0.8 eV"}}, "failed": {"a barrier's change between two metals on one substrate": "an error of 0.44 eV, against a bar of 0.40 and 0.38 for predicting no change", "work of separation": "an error in a change of 1.04 J/m², against a bar of 0.45 and 0.54 for predicting no change"}}, "known_limit": "Against measurements of liquid metals on crystals with a gap, this method's works of separation did worse than predicting no change. They are those of ideal, clean faces, and can be many times the measured ones, above all on diamond, SiC and nitrides. Our DFT code often warns that a k-mesh, which is shifted off Γ, lacks the crystal's symmetry. For 107 bulk crystals with that warning, the HSE06 gaps were within 0.1 eV of VASP's. Its effect on the slabs is untested.", "warnings": ["Nothing tests whether the two crystals would react, or whether this interface could be grown. Other faces, endings or oxygen contents can give very different values."], "substrate": {"formula": "MgCN2", "space_group": "R-3m", "lattice_lengths_A": [3.243, 3.243, 14.116], "face": "(01-12)", "cells_in_the_ending": 1, "outer_planes_before_relaxing": "N, MgC at 0.5 Å, N at 0.9 Å, N at 2.6 Å", "hse06_gap_eV": 5.03, "spin_orbit_coupling_included": false, "bare_ionisation_energy_eV": 6.16, "bare_electron_affinity_eV": 1.13}, "film": {"formula": "YH2", "space_group": "Fm-3m", "lattice_lengths_A": [5.192, 5.192, 5.192], "face": "(111)", "cells_in_the_ending": 1, "outer_planes_before_relaxing": "H, Y at 0.7 Å, H at 1.5 Å, H at 3.0 Å", "bare_work_function_eV": 2.83}, "fit": "8 cells of YH₂(111) on 6 of MgCN₂(01-12), with [1-21] along [2-1-10], in 98.5 Å² and 264 atoms; the film is strained by +3.5% and +2.0% in the plane and −0.7% along its normal", "values": {"electron_barrier_eV": 1.38, "hole_barrier_eV": 3.64, "work_of_separation_J_per_m2": 0.76, "shortest_distance_across_A": 1.94, "interface_dipole_eV": 0.31}, "standard_errors": {}, "definitions": {"electron_barrier_eV": "The substrate's conduction edge less the Fermi level.", "hole_barrier_eV": "The Fermi level less the substrate's valence edge.", "work_of_separation_J_per_m2": "The energy to part the interface into two relaxed slabs, with the film still strained.", "shortest_distance_across_A": "The shortest distance between an atom of the substrate and one of the film.", "interface_dipole_eV": "How far joining raises the film's levels against the substrate's, from where a common vacuum level puts them."}, "search": ["the learned potential PET-MAD, with D3's dispersion, relaxed 32 placings, and has a work of separation of 1.05 J/m² for this one", "MgCN₂ ends, before relaxing and in one cell of its face, in N, MgC at 0.5 Å, N at 0.9 Å, N at 2.6 Å", "YH₂ ends, before relaxing and in one cell of its face, in H, Y at 0.7 Å, H at 1.5 Å, H at 3.0 Å"], "other_endings": [], "bonding": "shortest distance across 1.94 Å (H–Mg, the film's atom first); contacts within 1.17 times their covalent radii and 0.7 Å of both atoms' shortest: H–Mg 1.0 per nm² at 1.94 Å, Y–N 5.1 per nm² at 2.47–2.81 Å, Y–C 2.0 per nm² at 2.98–3.07 Å", "structure": {"cell_A": [[6.486, 0.0, 0.0], [0.0, 15.193, 0.0], [0.0, 0.0, 43.2]], "symbols": "N Mg C N N Mg C N N Mg C N N Mg C N N Mg C N N Mg C N N Mg C N N Mg C N N Mg C N N Mg C N N Mg C N N Mg C N N Mg C N N Mg C N N Mg C N N Mg C N N Mg C N N Mg C N N Mg C N N Mg C N N Mg C N N Mg C N N Mg C N N Mg C N N Mg C N N Mg C N N Mg C N N Mg C N N Mg C N N Mg C N N Mg C N N Mg C N N Mg C N N Mg C N N Mg C N N Mg C N N Mg C N N Mg C N N Mg C N N Mg C N N Mg C N N Mg C N H Y H H Y H H Y H H Y H H Y H H Y H H Y H H Y H H Y H H Y H H Y H H Y H H Y H H Y H H Y H H Y H H Y H H Y H H Y H H Y H H Y H H Y H H Y H H Y H H Y H H Y H H Y H H Y H H Y H H Y H H Y H H Y H", "substrate_atoms": 168, "positions_from_the_learned_potential_A": [[1.62, 2.48, 7.17], [3.24, 3.78, 7.61], [1.62, 1.31, 7.5], [1.62, 0.13, 7.87], [3.24, 3.56, 9.75], [1.62, 4.95, 10.11], [6.48, 2.41, 10.16], [6.49, 1.26, 10.57], [1.62, 4.58, 12.29], [0.0, 0.91, 12.74], [1.62, 3.44, 12.74], [1.62, 2.3, 13.2], [3.24, 0.56, 14.9], [1.62, 1.95, 15.35], [3.24, 4.48, 15.35], [0.0, 3.34, 15.81], [1.62, 1.59, 17.51], [0.0, 2.99, 17.96], [1.62, 0.46, 17.96], [1.62, 4.38, 18.42], [3.22, 2.65, 20.25], [1.62, 4.08, 20.45], [6.47, 1.51, 20.68], [6.45, 0.37, 21.12], [1.69, 3.75, 23.52], [6.48, 0.12, 23.24], [1.69, 2.53, 23.65], [1.68, 1.32, 23.81], [1.62, 7.54, 7.17], [3.24, 8.85, 7.61], [1.62, 6.38, 7.5], [1.62, 5.2, 7.87], [3.24, 8.62, 9.75], [1.62, 10.01, 10.11], [6.48, 7.47, 10.16], [6.49, 6.33, 10.57], [1.62, 9.65, 12.29], [0.0, 5.98, 12.74], [1.62, 8.51, 12.74], [1.62, 7.37, 13.2], [3.24, 5.62, 14.9], [1.62, 7.01, 15.35], [3.24, 9.55, 15.35], [0.0, 8.41, 15.81], [1.62, 6.66, 17.51], [0.0, 8.05, 17.96], [1.62, 5.52, 17.96], [1.62, 9.45, 18.42], [3.23, 7.72, 20.21], [1.62, 9.13, 20.51], [0.03, 6.56, 20.66], [0.04, 5.41, 21.1], [1.6, 8.85, 22.97], [6.47, 5.12, 23.22], [1.59, 7.67, 23.28], [1.59, 6.5, 23.61], [1.62, 12.61, 7.17], [3.24, 13.91, 7.61], [1.62, 11.44, 7.5], [1.62, 10.26, 7.87], [3.24, 13.68, 9.75], [1.62, 15.07, 10.11], [6.48, 12.54, 10.16], [6.49, 11.39, 10.57], [1.62, 14.71, 12.29], [0.0, 11.04, 12.74], [1.62, 13.57, 12.74], [1.62, 12.43, 13.2], [3.24, 10.68, 14.9], [1.62, 12.08, 15.35], [3.24, 14.61, 15.35], [0.0, 13.47, 15.81], [1.62, 11.72, 17.51], [0.0, 13.12, 17.96], [1.62, 10.58, 17.96], [1.62, 14.51, 18.42], [3.28, 12.8, 20.24], [1.63, 14.2, 20.56], [6.48, 11.66, 20.6], [6.48, 10.5, 20.99], [1.63, 13.88, 22.79], [0.01, 10.22, 23.04], [1.61, 12.75, 23.24], [1.6, 11.62, 23.72], [4.86, 2.48, 7.17], [6.48, 3.78, 7.61], [4.86, 1.31, 7.5], [4.86, 0.13, 7.87], [6.48, 3.56, 9.75], [4.86, 4.95, 10.11], [3.24, 2.41, 10.16], [3.24, 1.26, 10.57], [4.86, 4.58, 12.29], [3.24, 0.91, 12.74], [4.86, 3.44, 12.74], [4.86, 2.3, 13.2], [6.49, 0.56, 14.9], [4.86, 1.95, 15.35], [6.49, 4.48, 15.35], [3.24, 3.34, 15.81], [4.86, 1.59, 17.51], [3.24, 2.99, 17.96], [4.86, 0.46, 17.96], [4.86, 4.38, 18.42], [0.02, 2.65, 20.25], [4.87, 4.07, 20.55], [3.26, 1.51, 20.67], [3.3, 0.36, 21.1], [4.84, 3.79, 22.81], [3.29, 0.04, 23.18], [4.84, 2.64, 23.22], [4.85, 1.5, 23.67], [4.86, 7.54, 7.17], [6.48, 8.85, 7.61], [4.86, 6.38, 7.5], [4.86, 5.2, 7.87], [6.48, 8.62, 9.75], [4.86, 10.01, 10.11], [3.24, 7.47, 10.16], [3.24, 6.33, 10.57], [4.86, 9.65, 12.29], [3.24, 5.98, 12.74], [4.86, 8.51, 12.74], [4.86, 7.37, 13.2], [6.49, 5.62, 14.9], [4.86, 7.01, 15.35], [6.49, 9.55, 15.35], [3.24, 8.41, 15.81], [4.86, 6.66, 17.51], [3.24, 8.05, 17.96], [4.86, 5.52, 17.96], [4.86, 9.45, 18.42], [0.01, 7.7, 20.23], [4.85, 9.11, 20.53], [3.21, 6.57, 20.62], [3.2, 5.42, 21.04], [4.86, 8.76, 22.86], [3.24, 5.21, 23.12], [4.86, 7.62, 23.3], [4.86, 6.49, 23.76], [4.86, 12.61, 7.17], [6.48, 13.91, 7.61], [4.86, 11.44, 7.5], [4.86, 10.26, 7.87], [6.48, 13.68, 9.75], [4.86, 15.07, 10.11], [3.24, 12.54, 10.16], [3.24, 11.39, 10.57], [4.86, 14.71, 12.29], [3.24, 11.04, 12.74], [4.86, 13.57, 12.74], [4.86, 12.43, 13.2], [6.49, 10.68, 14.9], [4.86, 12.08, 15.35], [6.49, 14.61, 15.35], [3.24, 13.47, 15.81], [4.86, 11.72, 17.51], [3.24, 13.12, 17.96], [4.86, 10.58, 17.96], [4.86, 14.51, 18.42], [6.47, 12.81, 20.22], [4.87, 14.22, 20.45], [3.25, 11.65, 20.65], [3.23, 10.5, 21.07], [4.93, 13.85, 23.55], [3.21, 10.21, 23.17], [4.9, 12.62, 23.61], [4.87, 11.4, 23.71], [4.01, 0.63, 36.03], [1.85, 0.62, 35.13], [2.92, 2.52, 34.5], [1.84, 0.62, 32.94], [2.91, 2.52, 32.2], [3.99, 0.62, 31.48], [2.91, 2.53, 29.95], [3.99, 0.62, 29.25], [1.82, 0.65, 28.53], [4.0, 0.63, 26.96], [1.81, 0.66, 26.33], [2.92, 2.57, 25.91], [4.01, 4.42, 36.03], [1.85, 4.42, 35.13], [2.92, 6.32, 34.5], [1.84, 4.42, 32.94], [2.91, 6.32, 32.2], [3.99, 4.42, 31.48], [2.91, 6.32, 29.94], [3.99, 4.42, 29.24], [1.83, 4.43, 28.48], [4.03, 4.41, 26.94], [1.82, 4.44, 26.28], [2.93, 6.29, 25.86], [0.76, 2.53, 36.03], [5.09, 2.52, 35.13], [6.16, 4.42, 34.5], [5.08, 2.52, 32.94], [6.16, 4.42, 32.2], [0.75, 2.52, 31.48], [6.15, 4.43, 29.94], [0.73, 2.53, 29.24], [5.05, 2.52, 28.47], [0.7, 2.56, 26.93], [5.04, 2.49, 26.26], [6.17, 4.52, 25.44], [4.01, 8.22, 36.03], [1.85, 8.22, 35.13], [2.92, 10.12, 34.5], [1.84, 8.22, 32.94], [2.91, 10.12, 32.2], [3.99, 8.22, 31.48], [2.91, 10.12, 29.95], [3.99, 8.22, 29.24], [1.82, 8.21, 28.48], [3.99, 8.26, 26.96], [1.81, 8.19, 26.29], [2.98, 10.02, 25.45], [0.76, 6.32, 36.03], [5.09, 6.32, 35.13], [6.16, 8.22, 34.5], [5.08, 6.32, 32.94], [6.16, 8.22, 32.2], [0.75, 6.32, 31.48], [6.16, 8.22, 29.95], [0.73, 6.32, 29.24], [5.05, 6.33, 28.49], [0.73, 6.33, 26.95], [5.06, 6.35, 26.26], [6.17, 8.34, 25.62], [4.01, 12.02, 36.03], [1.85, 12.02, 35.13], [2.92, 13.92, 34.5], [1.84, 12.02, 32.94], [2.91, 13.92, 32.2], [3.99, 12.02, 31.48], [2.91, 13.92, 29.95], [3.97, 12.02, 29.24], [1.8, 12.02, 28.48], [3.94, 12.04, 26.94], [1.81, 12.01, 26.24], [2.9, 14.04, 25.55], [0.76, 10.12, 36.03], [5.09, 10.12, 35.13], [6.16, 12.02, 34.5], [5.08, 10.12, 32.94], [6.16, 12.02, 32.2], [0.75, 10.12, 31.48], [6.15, 12.02, 29.95], [0.75, 10.12, 29.24], [5.08, 10.14, 28.5], [0.78, 10.11, 26.94], [5.06, 10.17, 26.32], [6.16, 12.06, 25.95], [0.76, 13.92, 36.03], [5.09, 13.91, 35.13], [6.16, 0.62, 34.5], [5.08, 13.92, 32.94], [6.16, 0.62, 32.2], [0.75, 13.92, 31.48], [6.15, 0.63, 29.95], [0.75, 13.92, 29.25], [5.07, 13.91, 28.53], [0.78, 13.92, 26.98], [5.06, 13.93, 26.34], [6.2, 0.49, 25.61]], "relaxed_positions_A": [[1.62, 2.48, 7.17], [3.24, 3.78, 7.61], [1.62, 1.31, 7.5], [1.62, 0.13, 7.87], [3.24, 3.56, 9.75], [1.62, 4.95, 10.11], [6.48, 2.41, 10.16], [6.49, 1.26, 10.57], [1.62, 4.58, 12.29], [0.0, 0.91, 12.74], [1.62, 3.44, 12.74], [1.62, 2.3, 13.2], [3.24, 0.56, 14.9], [1.62, 1.95, 15.35], [3.24, 4.48, 15.35], [0.0, 3.34, 15.81], [1.62, 1.59, 17.51], [0.0, 2.99, 17.96], [1.62, 0.46, 17.96], [1.62, 4.38, 18.42], [3.23, 2.62, 20.14], [1.62, 4.02, 20.61], [6.47, 1.49, 20.59], [6.46, 0.36, 21.04], [1.63, 3.66, 22.88], [6.48, 0.05, 23.2], [1.65, 2.49, 23.26], [1.66, 1.34, 23.66], [1.62, 7.54, 7.17], [3.24, 8.85, 7.61], [1.62, 6.38, 7.5], [1.62, 5.2, 7.87], [3.24, 8.62, 9.75], [1.62, 10.01, 10.11], [6.48, 7.47, 10.16], [6.49, 6.33, 10.57], [1.62, 9.65, 12.29], [0.0, 5.98, 12.74], [1.62, 8.51, 12.74], [1.62, 7.37, 13.2], [3.24, 5.62, 14.9], [1.62, 7.01, 15.35], [3.24, 9.55, 15.35], [0.0, 8.41, 15.81], [1.62, 6.66, 17.51], [0.0, 8.05, 17.96], [1.62, 5.52, 17.96], [1.62, 9.45, 18.42], [3.24, 7.69, 20.11], [1.63, 9.09, 20.57], [0.0, 6.55, 20.57], [-0.0, 5.41, 21.01], [1.66, 8.77, 22.72], [6.46, 5.06, 23.17], [1.59, 7.59, 23.11], [1.54, 6.45, 23.52], [1.62, 12.61, 7.17], [3.24, 13.91, 7.61], [1.62, 11.44, 7.5], [1.62, 10.26, 7.87], [3.24, 13.68, 9.75], [1.62, 15.07, 10.11], [6.48, 12.54, 10.16], [6.49, 11.39, 10.57], [1.62, 14.71, 12.29], [0.0, 11.04, 12.74], [1.62, 13.57, 12.74], [1.62, 12.43, 13.2], [3.24, 10.68, 14.9], [1.62, 12.08, 15.35], [3.24, 14.61, 15.35], [0.0, 13.47, 15.81], [1.62, 11.72, 17.51], [0.0, 13.12, 17.96], [1.62, 10.58, 17.96], [1.62, 14.51, 18.42], [3.25, 12.78, 20.13], [1.62, 14.16, 20.57], [6.48, 11.62, 20.58], [6.49, 10.48, 21.02], [1.59, 13.82, 22.7], [0.03, 10.09, 23.17], [1.6, 12.69, 23.15], [1.63, 11.57, 23.65], [4.86, 2.48, 7.17], [6.48, 3.78, 7.61], [4.86, 1.31, 7.5], [4.86, 0.13, 7.87], [6.48, 3.56, 9.75], [4.86, 4.95, 10.11], [3.24, 2.41, 10.16], [3.24, 1.26, 10.57], [4.86, 4.58, 12.29], [3.24, 0.91, 12.74], [4.86, 3.44, 12.74], [4.86, 2.3, 13.2], [6.49, 0.56, 14.9], [4.86, 1.95, 15.35], [6.49, 4.48, 15.35], [3.24, 3.34, 15.81], [4.86, 1.59, 17.51], [3.24, 2.99, 17.96], [4.86, 0.46, 17.96], [4.86, 4.38, 18.42], [0.01, 2.63, 20.14], [4.86, 4.03, 20.56], [3.25, 1.48, 20.59], [3.27, 0.35, 21.05], [4.84, 3.71, 22.7], [3.26, -0.04, 23.19], [4.84, 2.57, 23.15], [4.84, 1.45, 23.66], [4.86, 7.54, 7.17], [6.48, 8.85, 7.61], [4.86, 6.38, 7.5], [4.86, 5.2, 7.87], [6.48, 8.62, 9.75], [4.86, 10.01, 10.11], [3.24, 7.47, 10.16], [3.24, 6.33, 10.57], [4.86, 9.65, 12.29], [3.24, 5.98, 12.74], [4.86, 8.51, 12.74], [4.86, 7.37, 13.2], [6.49, 5.62, 14.9], [4.86, 7.01, 15.35], [6.49, 9.55, 15.35], [3.24, 8.41, 15.81], [4.86, 6.66, 17.51], [3.24, 8.05, 17.96], [4.86, 5.52, 17.96], [4.86, 9.45, 18.42], [0.0, 7.68, 20.13], [4.86, 9.09, 20.57], [3.23, 6.55, 20.57], [3.23, 5.42, 21.04], [4.83, 8.72, 22.7], [3.26, 5.13, 23.2], [4.87, 7.6, 23.19], [4.92, 6.48, 23.69], [4.86, 12.61, 7.17], [6.48, 13.91, 7.61], [4.86, 11.44, 7.5], [4.86, 10.26, 7.87], [6.48, 13.68, 9.75], [4.86, 15.07, 10.11], [3.24, 12.54, 10.16], [3.24, 11.39, 10.57], [4.86, 14.71, 12.29], [3.24, 11.04, 12.74], [4.86, 13.57, 12.74], [4.86, 12.43, 13.2], [6.49, 10.68, 14.9], [4.86, 12.08, 15.35], [6.49, 14.61, 15.35], [3.24, 13.47, 15.81], [4.86, 11.72, 17.51], [3.24, 13.12, 17.96], [4.86, 10.58, 17.96], [4.86, 14.51, 18.42], [6.48, 12.76, 20.13], [4.87, 14.14, 20.6], [3.24, 11.63, 20.57], [3.24, 10.49, 21.0], [4.89, 13.75, 22.88], [3.21, 10.15, 23.16], [4.88, 12.57, 23.25], [4.85, 11.42, 23.63], [4.02, 0.68, 35.87], [1.86, 0.67, 34.97], [2.94, 2.57, 34.34], [1.86, 0.68, 32.78], [2.93, 2.57, 32.04], [4.01, 0.68, 31.32], [2.91, 2.57, 29.82], [4.0, 0.69, 29.06], [1.83, 0.69, 28.38], [4.01, 0.7, 26.77], [1.83, 0.7, 26.16], [2.88, 2.67, 25.57], [4.02, 4.48, 35.87], [1.86, 4.47, 34.97], [2.94, 6.37, 34.34], [1.86, 4.47, 32.78], [2.93, 6.37, 32.04], [4.01, 4.47, 31.32], [2.92, 6.38, 29.81], [4.01, 4.47, 29.11], [1.83, 4.47, 28.43], [4.0, 4.44, 26.88], [1.85, 4.47, 26.28], [2.9, 6.29, 25.63], [0.78, 2.58, 35.87], [5.11, 2.57, 34.97], [6.18, 4.47, 34.34], [5.1, 2.57, 32.78], [6.18, 4.47, 32.04], [0.76, 2.57, 31.32], [6.18, 4.47, 29.81], [0.72, 2.56, 29.05], [5.05, 2.58, 28.34], [0.68, 2.55, 26.72], [4.97, 2.63, 26.13], [6.23, 4.47, 25.19], [4.02, 8.27, 35.87], [1.86, 8.27, 34.97], [2.94, 10.17, 34.34], [1.86, 8.27, 32.78], [2.93, 10.17, 32.04], [4.01, 8.27, 31.32], [2.94, 10.16, 29.81], [4.01, 8.27, 29.04], [1.83, 8.27, 28.34], [4.04, 8.26, 26.71], [1.84, 8.26, 26.16], [3.05, 9.93, 25.21], [0.78, 6.37, 35.87], [5.11, 6.37, 34.97], [6.18, 8.27, 34.34], [5.1, 6.37, 32.78], [6.18, 8.27, 32.04], [0.76, 6.37, 31.32], [6.18, 8.28, 29.8], [0.73, 6.39, 29.05], [5.06, 6.36, 28.38], [0.69, 6.41, 26.74], [4.98, 6.24, 26.15], [6.49, 9.08, 24.95], [4.02, 12.07, 35.87], [1.86, 12.07, 34.97], [2.94, 13.97, 34.34], [1.86, 12.07, 32.78], [2.93, 13.97, 32.04], [4.01, 12.07, 31.32], [2.95, 13.98, 29.82], [3.99, 12.06, 29.07], [1.84, 12.07, 28.38], [3.96, 12.09, 26.76], [1.8, 12.05, 26.16], [3.06, 14.24, 25.13], [0.78, 10.17, 35.87], [5.11, 10.17, 34.97], [6.18, 12.07, 34.34], [5.1, 10.17, 32.78], [6.18, 12.07, 32.04], [0.76, 10.17, 31.32], [6.18, 12.07, 29.82], [0.77, 10.19, 29.07], [5.09, 10.17, 28.38], [0.8, 10.2, 26.83], [5.1, 10.28, 26.19], [6.2, 12.16, 25.67], [0.78, 13.97, 35.87], [5.11, 13.97, 34.97], [6.18, 0.67, 34.34], [5.1, 13.97, 32.78], [6.18, 0.67, 32.04], [0.76, 13.97, 31.32], [6.17, 0.67, 29.81], [0.79, 13.96, 29.08], [5.09, 13.97, 28.44], [0.83, 13.94, 26.85], [5.12, 13.95, 26.3], [6.45, -0.0, 25.14]], "largest_force_eV_per_A": 0.088}, "run_times": ["structure search with the learned potential PET-MAD and D3 (264 atoms): 766 s on 16 vCPUs (Intel Xeon).", "r²SCAN+rVV10 potentials and edges of a bulk crystal in our DFT code (4 atoms): 4 s on 16 vCPUs (AMD EPYC).", "HSE06 band edges of a bulk crystal in our DFT code (4 atoms): 6 s on 16 vCPUs (AMD EPYC).", "r²SCAN+rVV10 relaxation of a slab in our DFT code, 3 runs (96 to 264 atoms): 87 to 1,708 s each on 16 vCPUs (AMD EPYC).", "r²SCAN+rVV10 single point of a slab in our DFT code, 3 runs (96 to 264 atoms): 23 to 247 s each on 16 vCPUs (AMD EPYC)."]}